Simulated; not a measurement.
{"formula": "FeNi2Pt6", "space_group": "Fmmm", "property": "orbital make-up of the electronic states", "method": {"name": "r²SCAN, with Löwdin's projections of the states", "program": "our DFT code", "known_error": "In our tests on 61 crystals, our DFT code and VASP agreed within 0.05 eV on a centre and 1 point on a share nine times in ten, but another choice of orbitals often changes a share by 10 to 60% of itself, and typically moves a centre by 0.1 eV, or by 0.3 for an early metal's d and 0.7 for a metal's p."}, "notes": ["Our DFT code projects the states on free atoms' orbitals, made orthogonal by Löwdin's method, and our own script averages over energy, so counts and shares are approximate.", "A shell's centre is the mean energy of the middle 80% of its filled states, over all its element's atoms, and its marks are the means around their 10% and 90% points. Its count includes its share of the bonds, so a formally empty shell has one too.", "Energies are from the Fermi level, and states are counted down to −12 eV. A shell may have gaps between its marks, so its centre is a mean and needn't be a level. Weight in a distant band can pull a mark far out, and the centre too.", "Densities of states are of both spins, and are converged to about 5%, except beside narrow peaks and in dips. Those at the Fermi level are averaged over about 0.1 eV, so beside a steep edge they take in its tail.", "The rest of the states lies in shells that aren't named, such as most elements' outer s, or in no orbital, as between the atoms. Most metals' empty p shells aren't projected on, so their neighbours' counts and shares take in part of that weight.", "These states are calculated without spin–orbit coupling, which would split Pt 5d.", "The remaining notes are on the crystal's structure and ground state.", "r²SCAN can give a metal moments that are too large, or that the real one lacks, and can choose the wrong order."], "caution": "The crystal's structure or ground state is in some doubt; see the notes after the results.", "values": {"filled_shells": {"Fe 3d": {"electrons_per_atom": 6.4, "centre_eV": -4.03, "lower_mark_eV": -6.0, "upper_mark_eV": -1.3}, "Ni 3d": {"electrons_per_atom": 8.7, "centre_eV": -2.23, "lower_mark_eV": -4.5, "upper_mark_eV": -0.7}, "Pt 5d": {"electrons_per_atom": 9.0, "centre_eV": -3.53, "lower_mark_eV": -6.1, "upper_mark_eV": -1.0}}, "states_at_the_fermi_level_per_eV_per_atom": 0.54, "mean_states_per_eV_per_atom_in_ranges_from_the_fermi_level": {"−1.5 to 0 eV": 1.3, "−0.3 to 0 eV": 0.61, "0 to 0.3 eV": 0.58, "0 to 1.5 eV": 0.73}, "shares_at_the_fermi_level_percent": {"Pt 5d": 51, "Ni 3d": 31, "Fe 3d": 4, "the rest": 14}, "states_at_the_fermi_level_per_eV_per_atom_of_its_element": {"Fe 3d": 0.21, "Ni 3d": 0.76, "Pt 5d": 0.41}}, "structure": {"cell": {"a": 3.877, "b": 11.203, "c": 11.614}, "sites": [["Fe", "4a", 0, 0, 0], ["Ni", "8i", 0, 0, 0.3339], ["Pt", "8h", 0, 0.3435, 0], ["Pt", "16m", 0, 0.1567, 0.1668]], "relaxed_in": "r²SCAN", "starting_structure": "a guess, made by putting other elements into another crystal's structure, and relaxing or resizing it with learned potentials"}, "ground_state": {"method": "r²SCAN", "program": "our DFT code", "energy_above_hull_meV_per_atom": 0, "magnetic_order": "ferromagnetic"}, "notes_on_the_results": {"notes": ["Within 1.5 eV of the Fermi level the density of states, per eV and atom and averaged over about 0.1 eV, is highest (1.82) at −1.35 eV. Within 1.5 eV of the Fermi level it is lowest (0.39) at the upper end of that range.", "The remaining notes are on the crystal's structure and ground state.", "Learned potentials relaxed some other structures of this formula and put them higher, and DFT didn't calculate them, so one may still be lower."]}, "run_times": {"this_property": ["Our DFT code, r²SCAN single point with density of states (9 atoms, 10×10×10 k-mesh, 19×19×19 k-mesh for the density of states, spin-polarised): 2.3 min on 16 vCPUs (AMD EPYC)."]}}